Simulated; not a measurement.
{"series": "The (010) films of Ni2Si (δ phase)", "what_changes": "the thickness", "about": "These values are gathered from the members' own records, and the series may have further members that aren't given here. A pair of members is compared in the methods that have both. The methods disagree on it if two put it in opposite orders, each by more than any stated margin, and it's otherwise too close to tell if one is within that margin. Signs are counted likewise. A percentage is null where the mean size is within the margin. Agreement between methods doesn't show that they're right.", "quantities": [{"quantity": "the ballistic conductance per area along [100], in 1/(fΩ m²)", "methods_and_checks": ["Plane-wave DFT in VASP, for perfect, free-standing cuts through the crystal, relaxed in r²SCAN in their shortest repeat, and scaled to each other method's lattice. Sizes are nominal. The ballistic conductance counts the open channels at 300 K, and isn't a resistivity. It hasn't been checked against measurements."], "members": [{"member": "0.18 nm, of Ni4Si2", "note": "It has moments in r²SCAN, unlike the bulk in these runs. r²SCAN tends to overestimate a metal's moments, so they may be too large or spurious.", "r²SCAN": 1.19, "PBEsol": 1.15, "RPBE": 1.09}, {"member": "0.37 nm, of Ni8Si4", "r²SCAN": 1.5, "PBEsol": 1.51, "RPBE": 1.44}, {"member": "0.74 nm, of Ni16Si8", "r²SCAN": 0.614, "PBEsol": 0.607, "RPBE": 0.608}, {"member": "0.92 nm, of Ni20Si10", "r²SCAN": 0.601, "PBEsol": 0.602, "RPBE": 0.582}], "agreement": {"margin": 0.02, "all methods": {"on_each_member's_sign": {"agree": 4, "disagree": 0}, "on_each_pair's_order": {"agree": 5, "disagree": 0, "too_close_to_tell": 1}}, "PBEsol against r²SCAN": {"on_each_member's_sign": {"agree": 4, "disagree": 0}, "on_each_pair's_order": {"agree": 5, "disagree": 0, "too_close_to_tell": 1}, "mean_difference": -0.009, "mean_absolute_difference_as_percent_of_the_mean_size": 1.5, "mean_absolute_difference_in_changes_between_members_as_percent_of_their_mean_size": 4.8}, "RPBE against r²SCAN": {"on_each_member's_sign": {"agree": 4, "disagree": 0}, "on_each_pair's_order": {"agree": 5, "disagree": 0, "too_close_to_tell": 1}, "mean_difference": -0.0462, "mean_absolute_difference_as_percent_of_the_mean_size": 4.7, "mean_absolute_difference_in_changes_between_members_as_percent_of_their_mean_size": 9.9}}}, {"quantity": "the ballistic conductance per area along [001], in 1/(fΩ m²)", "methods_and_checks": ["Plane-wave DFT in VASP, for perfect, free-standing cuts through the crystal, relaxed in r²SCAN in their shortest repeat, and scaled to each other method's lattice. Sizes are nominal. The ballistic conductance counts the open channels at 300 K, and isn't a resistivity. It hasn't been checked against measurements."], "members": [{"member": "0.18 nm, of Ni4Si2", "note": "It has moments in r²SCAN, unlike the bulk in these runs. r²SCAN tends to overestimate a metal's moments, so they may be too large or spurious.", "r²SCAN": 0.844, "PBEsol": 1.11, "RPBE": 1.03}, {"member": "0.37 nm, of Ni8Si4", "r²SCAN": 1.07, "PBEsol": 1.08, "RPBE": 1.03}, {"member": "0.74 nm, of Ni16Si8", "r²SCAN": 0.699, "PBEsol": 0.708, "RPBE": 0.704}, {"member": "0.92 nm, of Ni20Si10", "r²SCAN": 0.574, "PBEsol": 0.591, "RPBE": 0.58}], "agreement": {"margin": 0.02, "all methods": {"on_each_member's_sign": {"agree": 4, "disagree": 0}, "on_each_pair's_order": {"agree": 5, "disagree": 1}}, "PBEsol against r²SCAN": {"on_each_member's_sign": {"agree": 4, "disagree": 0}, "on_each_pair's_order": {"agree": 5, "disagree": 1}, "mean_difference": 0.0755, "mean_absolute_difference_as_percent_of_the_mean_size": 9.5, "mean_absolute_difference_in_changes_between_members_as_percent_of_their_mean_size": 47.6}, "RPBE against r²SCAN": {"on_each_member's_sign": {"agree": 4, "disagree": 0}, "on_each_pair's_order": {"agree": 5, "disagree": 0, "too_close_to_tell": 1}, "mean_difference": 0.0393, "mean_absolute_difference_as_percent_of_the_mean_size": 7.4, "mean_absolute_difference_in_changes_between_members_as_percent_of_their_mean_size": 41.6}}}, {"quantity": "the excess energy over the bulk and any surplus element, for the nominal surface, as a mean of both faces, in J/m²", "methods_and_checks": ["Plane-wave DFT in VASP, for perfect, free-standing cuts through the crystal, relaxed in r²SCAN in their shortest repeat, and scaled to each other method's lattice. Sizes are nominal. The ballistic conductance counts the open channels at 300 K, and isn't a resistivity. It hasn't been checked against measurements."], "members": [{"member": "0.18 nm, of Ni4Si2", "note": "It has moments in r²SCAN, unlike the bulk in these runs. r²SCAN tends to overestimate a metal's moments, so they may be too large or spurious.", "r²SCAN": 2.02, "PBEsol": 2.19, "RPBE": 1.65}, {"member": "0.37 nm, of Ni8Si4", "r²SCAN": 2.14, "PBEsol": 2.23, "RPBE": 1.7}, {"member": "0.74 nm, of Ni16Si8", "r²SCAN": 2.19, "PBEsol": 2.28, "RPBE": 1.76}, {"member": "0.92 nm, of Ni20Si10", "r²SCAN": 2.19, "PBEsol": 2.29, "RPBE": 1.76}], "agreement": {"margin": 0.03, "all methods": {"on_each_member's_sign": {"agree": 4, "disagree": 0}, "on_each_pair's_order": {"agree": 5, "disagree": 0, "too_close_to_tell": 1}}, "PBEsol against r²SCAN": {"on_each_member's_sign": {"agree": 4, "disagree": 0}, "on_each_pair's_order": {"agree": 5, "disagree": 0, "too_close_to_tell": 1}, "mean_difference": 0.112, "mean_absolute_difference_as_percent_of_the_mean_size": 5.3, "mean_absolute_difference_in_changes_between_members_as_percent_of_their_mean_size": 44.6}, "RPBE against r²SCAN": {"on_each_member's_sign": {"agree": 4, "disagree": 0}, "on_each_pair's_order": {"agree": 5, "disagree": 0, "too_close_to_tell": 1}, "mean_difference": -0.418, "mean_absolute_difference_as_percent_of_the_mean_size": 19.6, "mean_absolute_difference_in_changes_between_members_as_percent_of_their_mean_size": 37.5}}}]}